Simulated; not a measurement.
{"material": "R-3m Bi₂Te₃(0001) on P-3m1 Cs₂PtC₂(10-10)", "family": "junctions of semiconductors and insulators", "design": {"substrate": "Cs2PtC2", "film": "Bi2Te3", "fit": 1}, "method": "One abrupt interface between two stoichiometric slabs in vacuum, at 0 K, with the film strained to the substrate. Indices are on the axes of each space group's standard setting. Each crystal was relaxed beforehand in r²SCAN+rVV10 in VASP. The learned potential PET-MAD ranked its faces and endings, and with D3 chose the arrangement, and but for magnetic metals and some other magnets set the film's thinning and inner displacements and each slab's far face, which DFT holds as they are. r²SCAN+rVV10 in our DFT code (PAW, 480 eV, dipole correction) relaxed up to 6 Å on each side of the interface, and the same atoms of each slab alone, for up to three pairs of endings. The values are those of the pair with the highest work of separation less the cost of its two cuts, which is the potential's less what the bare slabs gain in DFT. Band edges are those of the unstrained bulk crystals in HSE06, plus any spin–orbit shift, lined up by the atoms' potentials in each slab's middle, and followed to the interface along any field there. The spin–orbit shifts of Bi₂Te₃ are HSE06's own, on that build. They're how far the whole zone's edges move, against the mean potential, when the coupling is turned on. The spin–orbit shifts of Cs₂PtC₂ are from r²SCAN in VASP.", "check_against_measurements": {"summary": "The valence offsets were compared with published measurements on 103 pairs, whatever face was measured, and the conduction offsets on 40, many of them derived from measured gaps. They were 0.91 and 0.93 eV off (root mean square). Half of the valence offsets were within 0.38 eV, but 19 missed by over 1 eV, and the worst by 3.9 eV. Sorted afterwards, those with a face that is said to be made neutral by a partly filled plane, or with a warning of a field, did no better than predicting no change, and those with a gap of over 6 eV were about 1.2 eV off. The work and the dipole are unchecked. About a fifth of the library was added after this comparison: most of its magnets, ordered alloys and semimetals, every crystal of over 24 atoms, and those with Pr, Nd or a noble gas.", "properties": {"valence offset": {"bar": "missed, with a mean error in a change of 0.92 eV, against a bar of 0.35 and 1.76 for predicting no change", "least_change_taken_as_resolved": "0.95 eV"}, "conduction offset": {"bar": "missed, with a mean error in a change of 0.70 eV, against a bar of 0.35 and 1.42 for predicting no change", "least_change_taken_as_resolved": "0.95 eV"}}}, "known_limit": "Our DFT code often warns that a k-mesh, which is shifted off Γ, lacks the crystal's symmetry. For 107 bulk crystals with that warning, the HSE06 gaps were within 0.1 eV of VASP's. Its effect on the slabs is untested.", "warnings": ["Nothing tests how far the two crystals would react in time, or whether this interface could be grown. Other faces, endings or oxygen contents can give very different values."], "caution": "Some of these results are doubtful; see the notes after them.", "substrate": {"formula": "Cs2PtC2", "space_group": "P-3m1", "lattice_lengths_A": [5.638, 5.638, 5.199], "face": "(10-10)", "cells_in_the_ending": 1, "outer_planes_before_relaxing": "Cs, PtC₂ at 1.6 Å", "on_the_relaxed_bare_face": "each element's outermost atom lies at a depth of 0.0 Å for Cs, 1.5 Å for C and 1.5 Å for Pt", "hse06_gap_eV": 1.51, "r2scan_rvv10_gap_without_spin_orbit_coupling_eV": 1.31, "spin_orbit_coupling_included": true, "bare_ionisation_energy_eV": 1.82, "bare_electron_affinity_eV": 0.3}, "film": {"formula": "Bi2Te3", "space_group": "R-3m", "lattice_lengths_A": [4.393, 4.393, 31.582], "face": "(0001)", "cells_in_the_ending": 1, "outer_planes_before_relaxing": "Te, Bi at 1.7 Å", "on_the_relaxed_bare_face": "each element's outermost atom lies at a depth of 0.0 Å for Te and 1.7 Å for Bi", "note": "The lattice lengths are the unstrained crystal's, and the bare levels the strained film's.", "hse06_gap_eV": 0.08, "r2scan_rvv10_gap_without_spin_orbit_coupling_eV": 0.72, "spin_orbit_coupling_included": true, "bare_ionisation_energy_eV": 5.33, "bare_electron_affinity_eV": 5.24}, "fit": "7 cells of Bi₂Te₃(0001) on 4 of Cs₂PtC₂(10-10), with [5-4-10] along [1-210], in 117.2 Å² and 205 atoms; the film is strained by +3.3% and −3.0% in the plane and −0.1% along its normal", "values": {"valence_offset_eV": null, "conduction_offset_eV": null, "work_of_separation_J_per_m2": 0.36, "shortest_distance_across_A": 3.81, "interface_dipole_eV": null, "alignment": null}, "standard_errors": {"valence_offset_eV": null, "conduction_offset_eV": null, "interface_dipole_eV": null}, "definitions": {"valence_offset_eV": "The film's valence edge less the substrate's.", "conduction_offset_eV": "The film's conduction edge less the substrate's.", "work_of_separation_J_per_m2": "The energy to part the interface into two relaxed slabs, with the film still strained.", "shortest_distance_across_A": "The shortest distance between an atom of the substrate and one of the film.", "interface_dipole_eV": "How far joining raises the film's levels against the substrate's, from where a common vacuum level puts them.", "standard_errors": "Rough allowances for tied endings, a field in a slab, charge in r²SCAN's bands or a semimetal's gap on the k-mesh. They aren't statistical, and leave out the method's own error."}, "search": ["the learned potential PET-MAD, with D3's dispersion, relaxed 32 placings, and has a work of separation of 0.49 J/m² for this one", "Cs₂PtC₂ ends, before relaxing and in one cell of its face, in Cs, PtC₂ at 1.6 Å", "Bi₂Te₃ ends, before relaxing and in one cell of its face, in Te, Bi at 1.7 Å"], "other_endings": [], "bonding": "shortest distance across 3.81 Å (Te–Cs, the film's atom first); contacts within 1.17 times their covalent radii and 0.7 Å of both atoms' shortest: Te–Cs 8.5 per nm² at 3.81–4.18 Å", "structure": {"cell_A": [[0.0, 11.276, 0.0], [-10.397, -5.638, 0.0], [0.0, 0.0, 69.12]], "symbols": "Cs Pt C C Cs Cs Pt C C Cs Cs Pt C C Cs Cs Pt C C Cs Cs Pt C C Cs Cs Pt C C Cs Cs Pt C C Cs Cs Pt C C Cs Cs Pt C C Cs Cs Pt C C Cs Cs Pt C C Cs Cs Pt C C Cs Cs Pt C C Cs Cs Pt C C Cs Cs Pt C C Cs Cs Pt C C Cs Cs Pt C C Cs Cs Pt C C Cs Cs Pt C C Cs Cs Pt C C Cs Te Bi Te Bi Te Te Bi Te Bi Te Te Bi Te Bi Te Te Bi Te Bi Te Te Bi Te Bi Te Te Bi Te Bi Te Te Bi Te Bi Te Te Bi Te Bi Te Te Bi Te Bi Te Te Bi Te Bi Te Te Bi Te Bi Te Te Bi Te Bi Te Te Bi Te Bi Te Te Bi Te Bi Te Te Bi Te Bi Te Te Bi Te Bi Te Te Bi Te Bi Te Te Bi Te Bi Te Te Bi Te Bi Te Te Bi Te Bi Te Te Bi Te Bi Te", "substrate_atoms": 100, "positions_from_the_learned_potential_A": [[-1.59, 2.84, 7.28], [-4.91, 0.01, 8.85], [-1.68, 0.01, 8.88], [-2.94, 0.01, 8.86], [-3.77, 2.82, 10.53], [-1.44, 5.64, 12.1], [-5.2, 2.82, 13.73], [-1.96, 2.82, 13.73], [-3.23, 2.82, 13.73], [-3.76, 0.0, 15.35], [-1.44, 2.82, 16.98], [-5.2, 0.0, 18.61], [-1.96, 0.0, 18.61], [-3.23, 0.0, 18.61], [-3.76, 2.82, 20.24], [-1.44, 5.64, 21.86], [-5.2, 2.82, 23.49], [-1.96, 2.82, 23.49], [-3.23, 2.82, 23.49], [-3.75, -0.02, 25.13], [-1.47, 2.78, 26.8], [-5.19, -0.02, 28.28], [-1.96, -0.03, 28.35], [-3.23, -0.02, 28.31], [-3.74, 2.77, 30.22], [-1.59, 8.48, 7.28], [-4.91, 5.65, 8.85], [-1.68, 5.65, 8.88], [-2.94, 5.65, 8.86], [-3.77, 8.46, 10.53], [-1.44, -0.0, 12.1], [-5.2, -2.82, 13.73], [-1.96, 8.46, 13.73], [-3.23, 8.46, 13.73], [-3.76, 5.64, 15.35], [-1.44, 8.46, 16.98], [-5.2, 5.64, 18.61], [-1.96, 5.64, 18.61], [-3.23, 5.64, 18.61], [-3.76, 8.46, 20.24], [-1.44, -0.0, 21.86], [-5.2, -2.82, 23.49], [-1.96, 8.46, 23.49], [-3.23, 8.46, 23.49], [-3.74, 5.63, 25.14], [-1.41, 8.44, 26.83], [-5.19, 5.55, 28.32], [-1.96, 5.59, 28.31], [-3.23, 5.57, 28.31], [-3.81, 8.41, 30.14], [-6.79, -2.8, 7.28], [-10.11, 5.65, 8.85], [-6.88, 5.65, 8.88], [-8.14, 5.65, 8.86], [-8.97, -2.81, 10.53], [-6.64, -0.0, 12.1], [0.0, 2.82, 13.73], [-7.16, -2.82, 13.73], [-8.43, -2.82, 13.73], [-8.96, 5.64, 15.35], [-6.64, -2.82, 16.98], [0.0, 0.0, 18.61], [-7.16, 5.64, 18.61], [-8.43, 5.64, 18.61], [-8.96, -2.82, 20.24], [-6.64, -0.0, 21.86], [0.0, 2.82, 23.49], [-7.16, -2.82, 23.49], [-8.43, -2.82, 23.49], [-8.95, 5.63, 25.16], [-6.69, -2.87, 26.86], [-10.39, 5.6, 28.34], [-7.16, 5.57, 28.37], [-8.42, 5.58, 28.36], [-9.18, -2.79, 30.23], [-6.79, 2.84, 7.28], [-10.11, 0.01, 8.85], [-6.88, 0.01, 8.88], [-8.14, 0.01, 8.86], [-8.97, 2.82, 10.53], [-6.64, 5.64, 12.1], [0.0, 8.46, 13.73], [-7.16, 2.82, 13.73], [-8.43, 2.82, 13.73], [-8.96, 0.0, 15.35], [-6.64, 2.82, 16.98], [0.0, 5.64, 18.61], [-7.16, 0.0, 18.61], [-8.43, 0.0, 18.61], [-8.96, 2.82, 20.24], [-6.64, 5.64, 21.86], [0.0, 8.46, 23.49], [-7.16, 2.82, 23.49], [-8.43, 2.82, 23.49], [-8.94, -0.01, 25.11], [-6.64, 2.79, 26.79], [-10.39, -0.04, 28.26], [-7.16, -0.03, 28.29], [-8.43, -0.04, 28.28], [-8.77, 2.7, 30.2], [-4.69, 8.39, 61.84], [-5.22, 5.93, 60.13], [-2.78, 6.67, 58.08], [-4.81, 8.22, 56.05], [-5.32, 5.77, 54.33], [-2.78, 6.68, 51.31], [-3.29, 4.23, 49.6], [-5.29, 5.82, 47.56], [-2.83, 6.61, 45.53], [-3.34, 4.15, 43.81], [-5.25, 5.88, 40.79], [-2.8, 6.65, 39.08], [-4.84, 8.18, 37.01], [-5.33, 5.71, 35.01], [-2.91, 6.43, 33.27], [-7.66, 5.17, 61.84], [-8.19, 2.7, 60.13], [-5.75, 3.45, 58.08], [-7.78, 5.0, 56.05], [-8.29, 2.54, 54.33], [-5.75, 3.46, 51.31], [-6.26, 1.01, 49.6], [-8.26, 2.6, 47.56], [-5.8, 3.39, 45.53], [-6.31, 0.93, 43.81], [-8.23, 2.66, 40.79], [-5.77, 3.43, 39.08], [-7.8, 4.95, 37.01], [-8.37, 2.49, 35.01], [-5.93, 3.26, 33.28], [-3.21, 4.37, 61.84], [-3.73, 1.9, 60.13], [-1.3, 2.65, 58.08], [-3.32, 4.19, 56.05], [-3.84, 1.74, 54.33], [-1.29, 2.66, 51.31], [-1.81, 0.2, 49.6], [-3.8, 1.79, 47.56], [-1.34, 2.58, 45.53], [-1.86, 0.13, 43.81], [-3.77, 1.85, 40.79], [-1.31, 2.62, 39.08], [-3.33, 4.16, 37.02], [-3.88, 1.7, 35.02], [-1.39, 2.43, 33.28], [-0.24, 7.59, 61.84], [-0.76, 5.12, 60.13], [-8.73, 0.23, 58.08], [-0.35, 7.41, 56.05], [-0.87, 4.96, 54.33], [-8.72, 0.24, 51.31], [-9.23, -2.21, 49.6], [-0.83, 5.02, 47.56], [-8.77, 0.16, 45.53], [-9.28, -2.29, 43.81], [-0.8, 5.07, 40.79], [-8.74, 0.2, 39.08], [-0.38, 7.38, 37.01], [-0.87, 4.91, 34.99], [-8.85, 0.02, 33.24], [-6.18, 1.14, 61.84], [-6.7, -1.32, 60.13], [-4.27, -0.58, 58.08], [-6.29, 0.97, 56.05], [-6.81, -1.48, 54.33], [-4.26, -0.57, 51.31], [-4.78, 8.26, 49.6], [-6.77, -1.43, 47.56], [-4.31, -0.64, 45.53], [-4.83, 8.18, 43.81], [-6.74, -1.37, 40.79], [-4.28, -0.6, 39.08], [-6.31, 0.94, 37.0], [-6.83, -1.52, 34.98], [-4.39, -0.74, 33.27], [-1.72, 0.34, 61.84], [-2.25, 9.15, 60.13], [-10.21, 4.26, 58.08], [-1.84, 0.16, 56.05], [-2.35, 8.99, 54.33], [-10.21, 4.27, 51.31], [-0.32, 7.45, 49.6], [-2.32, 9.04, 47.56], [-10.25, 4.19, 45.53], [-0.37, 7.38, 43.81], [-2.28, 9.1, 40.79], [-10.22, 4.23, 39.08], [-1.86, 0.13, 36.99], [-2.41, 8.93, 35.01], [-10.39, 4.08, 33.3], [-9.15, -2.08, 61.84], [-9.67, -4.54, 60.13], [-7.24, -3.8, 58.08], [-9.26, -2.25, 56.05], [-9.78, -4.71, 54.33], [-7.23, -3.79, 51.31], [-7.75, 5.04, 49.6], [-9.74, -4.65, 47.56], [-7.28, -3.86, 45.53], [-7.8, 4.96, 43.81], [-9.71, -4.59, 40.79], [-7.25, -3.82, 39.08], [-9.27, -2.28, 37.02], [-9.78, -4.75, 35.02], [-7.31, 7.26, 33.28]], "relaxed_positions_A": [[-1.59, 2.84, 7.28], [-4.91, 0.01, 8.85], [-1.68, 0.01, 8.88], [-2.94, 0.01, 8.86], [-3.77, 2.82, 10.53], [-1.44, 5.64, 12.1], [-5.2, 2.82, 13.73], [-1.96, 2.82, 13.73], [-3.23, 2.82, 13.73], [-3.76, 0.0, 15.35], [-1.44, 2.82, 16.98], [-5.2, 0.0, 18.61], [-1.96, 0.0, 18.61], [-3.23, 0.0, 18.61], [-3.76, 2.82, 20.24], [-1.44, 5.64, 21.86], [-5.2, 2.82, 23.49], [-1.96, 2.82, 23.49], [-3.23, 2.82, 23.49], [-3.76, -0.02, 25.12], [-1.47, 2.8, 26.76], [-5.22, -0.01, 28.35], [-1.99, -0.01, 28.38], [-3.26, -0.01, 28.35], [-3.66, 2.78, 30.17], [-1.59, 8.48, 7.28], [-4.91, 5.65, 8.85], [-1.68, 5.65, 8.88], [-2.94, 5.65, 8.86], [-3.77, 8.46, 10.53], [-1.44, 0.0, 12.1], [-5.2, -2.82, 13.73], [-1.96, 8.46, 13.73], [-3.23, 8.46, 13.73], [-3.76, 5.64, 15.35], [-1.44, 8.46, 16.98], [-5.2, 5.64, 18.61], [-1.96, 5.64, 18.61], [-3.23, 5.64, 18.61], [-3.76, 8.46, 20.24], [-1.44, 0.0, 21.86], [-5.2, -2.82, 23.49], [-1.96, 8.46, 23.49], [-3.23, 8.46, 23.49], [-3.75, 5.64, 25.12], [-1.41, 8.44, 26.79], [-5.22, 5.58, 28.36], [-1.99, 5.6, 28.37], [-3.26, 5.59, 28.35], [-3.73, 8.43, 30.1], [-6.79, -2.8, 7.28], [-10.11, 5.65, 8.85], [-6.88, 5.65, 8.88], [-8.14, 5.65, 8.86], [-8.97, -2.81, 10.53], [-6.64, 0.0, 12.1], [0.0, 2.82, 13.73], [-7.16, -2.82, 13.73], [-8.43, -2.82, 13.73], [-8.96, 5.64, 15.35], [-6.64, -2.82, 16.98], [0.0, 0.0, 18.61], [-7.16, 5.64, 18.61], [-8.43, 5.64, 18.61], [-8.96, -2.82, 20.24], [-6.64, 0.0, 21.86], [0.0, 2.82, 23.49], [-7.16, -2.82, 23.49], [-8.43, -2.82, 23.49], [-8.96, 5.63, 25.13], [-6.68, -2.85, 26.8], [-10.42, 5.62, 28.37], [-7.19, 5.6, 28.39], [-8.46, 5.61, 28.38], [-9.12, -2.8, 30.19], [-6.79, 2.84, 7.28], [-10.11, 0.01, 8.85], [-6.88, 0.01, 8.88], [-8.14, 0.01, 8.86], [-8.97, 2.82, 10.53], [-6.64, 5.64, 12.1], [0.0, 8.46, 13.73], [-7.16, 2.82, 13.73], [-8.43, 2.82, 13.73], [-8.96, 0.0, 15.35], [-6.64, 2.82, 16.98], [0.0, 5.64, 18.61], [-7.16, 0.0, 18.61], [-8.43, 0.0, 18.61], [-8.96, 2.82, 20.24], [-6.64, 5.64, 21.86], [0.0, 8.46, 23.49], [-7.16, 2.82, 23.49], [-8.43, 2.82, 23.49], [-8.95, -0.01, 25.11], [-6.62, 2.8, 26.74], [-10.42, -0.02, 28.34], [-7.19, -0.02, 28.36], [-8.46, -0.02, 28.34], [-8.62, 2.76, 30.17], [-4.69, 8.39, 61.81], [-5.21, 5.92, 60.11], [-2.78, 6.67, 58.05], [-4.8, 8.21, 56.02], [-5.32, 5.76, 54.31], [-2.78, 6.68, 51.29], [-3.29, 4.23, 49.57], [-5.28, 5.82, 47.54], [-2.82, 6.6, 45.5], [-3.34, 4.15, 43.79], [-5.25, 5.87, 40.77], [-2.79, 6.64, 39.05], [-4.84, 8.19, 36.99], [-5.33, 5.71, 35.02], [-2.89, 6.43, 33.29], [-7.66, 5.17, 61.81], [-8.18, 2.7, 60.11], [-5.75, 3.45, 58.05], [-7.77, 4.99, 56.02], [-8.29, 2.54, 54.31], [-5.75, 3.46, 51.29], [-6.26, 1.0, 49.57], [-8.26, 2.59, 47.54], [-5.79, 3.38, 45.5], [-6.31, 0.93, 43.79], [-8.22, 2.65, 40.77], [-5.76, 3.42, 39.05], [-7.79, 4.95, 36.99], [-8.37, 2.49, 35.01], [-5.91, 3.25, 33.3], [-3.2, 4.36, 61.81], [-3.73, 1.89, 60.11], [-1.3, 2.64, 58.05], [-3.32, 4.19, 56.02], [-3.83, 1.73, 54.31], [-1.29, 2.65, 51.29], [-1.8, 0.2, 49.57], [-3.8, 1.79, 47.54], [-1.34, 2.57, 45.5], [-1.85, 0.12, 43.79], [-3.77, 1.84, 40.77], [-1.31, 2.61, 39.05], [-3.32, 4.15, 37.0], [-3.88, 1.7, 35.02], [-1.38, 2.44, 33.3], [-0.23, 7.58, 61.81], [-0.76, 5.11, 60.11], [-8.72, 0.22, 58.05], [-0.35, 7.41, 56.02], [-0.86, 4.95, 54.31], [-8.72, 0.23, 51.29], [-9.23, -2.22, 49.57], [-0.83, 5.01, 47.54], [-8.76, 0.16, 45.5], [-9.28, -2.3, 43.79], [-0.79, 5.07, 40.77], [-8.73, 0.2, 39.05], [-0.38, 7.38, 36.99], [-0.87, 4.91, 35.0], [-8.85, 0.03, 33.25], [-6.18, 1.14, 61.81], [-6.7, -1.33, 60.11], [-4.27, -0.58, 58.05], [-6.29, 0.96, 56.02], [-6.8, -1.49, 54.31], [-4.26, -0.57, 51.29], [-4.77, 8.25, 49.57], [-6.77, -1.43, 47.54], [-4.31, -0.65, 45.5], [-4.82, 8.18, 43.79], [-6.74, -1.38, 40.77], [-4.28, -0.61, 39.05], [-6.31, 0.94, 36.98], [-6.84, -1.53, 34.98], [-4.4, -0.74, 33.28], [-1.72, 0.33, 61.81], [-2.24, 9.14, 60.11], [-10.21, 4.25, 58.05], [-1.83, 0.16, 56.02], [-2.35, 8.98, 54.31], [-10.2, 4.26, 51.29], [-0.32, 7.45, 49.57], [-2.31, 9.04, 47.54], [-10.25, 4.19, 45.5], [-0.37, 7.37, 43.79], [-2.28, 9.09, 40.77], [-10.22, 4.23, 39.05], [-1.85, 0.13, 36.98], [-2.41, 8.94, 35.0], [-10.37, 4.08, 33.3], [-9.15, -2.08, 61.81], [-9.67, -4.55, 60.11], [-7.24, -3.8, 58.05], [-9.26, -2.26, 56.02], [-9.78, -4.71, 54.31], [-7.23, -3.79, 51.29], [-7.74, 5.03, 49.57], [-9.74, -4.66, 47.54], [-7.28, -3.87, 45.5], [-7.79, 4.95, 43.79], [-9.71, -4.6, 40.77], [-7.25, -3.83, 39.05], [-9.27, -2.29, 36.99], [-9.78, -4.75, 35.02], [-7.3, 7.25, 33.3]], "largest_force_eV_per_A": 0.021}, "notes_on_the_results": {"warnings": ["The slab of Cs₂PtC₂ carries a field. The values are less sure for that.", "Spin–orbit coupling may close or invert Bi₂Te₃'s gap, so its edges may be out by a few tenths of an eV.", "The comparison with measurements had no search of the whole zone, and took every spin–orbit shift from r²SCAN, so it doesn't test how the edges of Bi₂Te₃ are found here."], "why_null": "Values of valence_offset_eV, conduction_offset_eV, interface_dipole_eV and alignment that aren't known to be sound are left out."}, "run_times": ["structure search with the learned potential PET-MAD and D3 (205 atoms): 343 s on 16 vCPUs (AMD EPYC).", "r²SCAN+rVV10 potentials and edges of a bulk crystal in our DFT code, 2 runs (5 atoms): 6 to 7 s each on 16 vCPUs (AMD EPYC).", "HSE06 band edges of a bulk crystal in our DFT code, 2 runs (5 atoms): 8 to 10 s each on 16 vCPUs (AMD EPYC).", "r²SCAN+rVV10 relaxation of a slab in our DFT code, 3 runs (100 to 205 atoms): 175 to 4,761 s each on 16 vCPUs (Intel Xeon).", "r²SCAN+rVV10 single point of a slab in our DFT code, 3 runs (100 to 205 atoms): 63 to 1,253 s each on 16 vCPUs (Intel Xeon).", "HSE06 band edges of Cs₂PtC₂, at listed points and over the zone, in our DFT code (5 atoms): 14 s on 16 vCPUs (Intel Xeon).", "HSE06 band edges of Bi₂Te₃, at listed points and over the zone, in our DFT code (5 atoms): 14 s on 16 vCPUs (AMD EPYC).", "HSE06 band edges of Bi₂Te₃ over the zone, without and with spin–orbit coupling, each started from r²SCAN, in our DFT code (5 atoms): 174 s on 16 vCPUs (Intel Xeon)."]}